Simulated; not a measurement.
{"formula": "AcSi7P10", "space_group": "P1", "property": "electric field gradients and quadrupole couplings", "method": {"name": "r²SCAN", "program": "dft", "known_error": "In our tests on 74 crystals, 83 quadrupole couplings of various elements lay typically 10% from the measured ones, and within 25% four times in five, though small ones can be far off."}, "notes": ["The gradients are for atoms at rest. Vzz is the tensor's principal value of largest size. A site's number counts its element's sites in the structure's order.", "We haven't compared a gradient at Ac with measurement, so the known error doesn't cover it.", "The values leave out spin–orbit coupling."], "values": {"sites": {"Ac": {"Vzz_1e21_V_per_m2": -10.7, "asymmetry": 0.74, "Vzz_axis": "at 69° to its shortest bond (to P)"}, "Si1": {"Vzz_1e21_V_per_m2": -0.43, "asymmetry": 0.58}, "Si2": {"Vzz_1e21_V_per_m2": -2.17, "asymmetry": 0.26}, "Si3": {"Vzz_1e21_V_per_m2": -2.22, "asymmetry": 0.45}, "Si4": {"Vzz_1e21_V_per_m2": 0.51, "asymmetry": 0.47}, "Si5": {"Vzz_1e21_V_per_m2": -2.14, "asymmetry": 0.58}, "Si6": {"Vzz_1e21_V_per_m2": -2.17, "asymmetry": 0.45}, "Si7": {"Vzz_1e21_V_per_m2": 0.34, "asymmetry": 0.54}, "P1": {"Vzz_1e21_V_per_m2": -5.58, "asymmetry": 0.19}, "P2": {"Vzz_1e21_V_per_m2": -4.71, "asymmetry": 0.05}, "P3": {"Vzz_1e21_V_per_m2": -5.16, "asymmetry": 0.35}, "P4": {"Vzz_1e21_V_per_m2": -4.37, "asymmetry": 0.3}, "P5": {"Vzz_1e21_V_per_m2": -6.53, "asymmetry": 0.42}, "P6": {"Vzz_1e21_V_per_m2": -6.59, "asymmetry": 0.57}, "P7": {"Vzz_1e21_V_per_m2": -4.82, "asymmetry": 0.1}, "P8": {"Vzz_1e21_V_per_m2": -4.95, "asymmetry": 0.01}, "P9": {"Vzz_1e21_V_per_m2": -5.73, "asymmetry": 0.16}, "P10": {"Vzz_1e21_V_per_m2": -5.19, "asymmetry": 0.04}}}, "structure": {"cell": {"a": 6.129, "b": 8.085, "c": 8.099, "alpha": 107, "beta": 98.61, "gamma": 105.2}, "sites": [["Ac", "1a", 0.0053, 0.0008, -0.0043], ["Si", "1a", 0.0389, 0.8218, 0.4412], ["Si", "1a", 0.2343, 0.5823, 0.0784], ["Si", "1a", 0.412, 0.2919, 0.7289], ["Si", "1a", 0.4828, 0.6386, 0.5203], ["Si", "1a", 0.571, 0.0092, 0.3562], ["Si", "1a", 0.6631, 0.3815, 0.1611], ["Si", "1a", 0.9457, 0.4582, 0.6122], ["P", "1a", 0.0941, 0.3454, 0.8121], ["P", "1a", 0.2046, 0.726, 0.645], ["P", "1a", 0.2713, 0.0887, 0.4413], ["P", "1a", 0.3458, 0.4259, 0.2454], ["P", "1a", 0.4513, 0.844, 0.0705], ["P", "1a", 0.5302, 0.152, 0.9054], ["P", "1a", 0.6681, 0.5532, 0.7251], ["P", "1a", 0.7539, 0.9045, 0.5562], ["P", "1a", 0.8365, 0.2513, 0.3349], ["P", "1a", 0.9144, 0.6433, 0.1534]], "relaxed_in": "r²SCAN", "starting_structure": "a guess, made by putting other elements into another crystal's structure, and relaxing or resizing it with learned potentials"}, "ground_state": {"method": "r²SCAN", "program": "dft", "energy_above_hull_meV_per_atom": 20, "magnetic_order": "none"}, "notes_on_the_results": {"notes": ["At Si1, Si2, Si3, Si4, Si5, Si6, Si7, P1, P2, P3, P4, P5, P6, P7, P8, P9 and P10, a coarser mesh of k-points may change the gradient by up to a quarter, or by 0.04 × 10²¹ V/m² where it is small.", "The remaining notes are on the crystal's structure and ground state.", "The ground state's Fermi level lies about 0.6 eV above a gap of about 0.9 eV, with 1 electron between them for every 18 atoms."]}, "run_times": {"this_property": ["r²SCAN single point with electric field gradients, 2 runs (18 atoms): 44 s (240 k-points) and 96 s (616 k-points) on 16 vCPUs (Intel Xeon)."]}}